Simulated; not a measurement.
{"formula": "V6MnIn", "space_group": "Pm-3", "property": "magnetic ordering temperature, exchange couplings and magnons", "method": {"name": "r²SCAN linear response, with a classical Monte Carlo", "program": "The DFT code and UppASD 6.0.2"}, "notes": ["The spins are turned slightly, with all the electrons free to relax, and the energy is mapped on E = −Σ J e·e over pairs of unit vectors, so a positive J favours parallel spins.", "The Curie–Weiss temperature is much rougher than an ordering temperature, and can have the wrong sign where couplings compete.", "A coupling's neighbours are the number of such pairs that an atom of its first site has, on average.", "The remaining notes are on the crystal's structure and ground state.", "r²SCAN can give a metal moments that are too large, or that the real one lacks, and can choose the wrong order."], "caution": "Some of these results are doubtful; see the notes after them.", "structure": {"cell": {"a": 4.833}, "sites": [["V", "6f", 0.2363, 0, 0.5], ["Mn", "1a", 0, 0, 0], ["In", "1b", 0.5, 0.5, 0.5]], "relaxed_in": "r²SCAN", "starting_structure": "a guess, made by putting other elements into a known structure and scaling its cell"}, "values": {"curie_temperature_K": 440, "mean_field_temperature_K": 593, "curie_weiss_temperature_K": -413, "model_keeps_the_order": true, "magnon_bandwidth_meV": 307, "mean_spins_with_what_they_induce_μB": {"V": 0.5, "Mn": 2.62}, "chief_couplings": [{"pair": "V–V", "distance_Å": 2.28, "neighbours": 1, "spins": "parallel", "J_meV": -7.4}, {"pair": "V–V", "distance_Å": 2.55, "neighbours": 1, "spins": "parallel", "J_meV": -10.0}, {"pair": "V–V", "distance_Å": 2.96, "neighbours": 8, "spins": "parallel", "J_meV": -3.3}, {"pair": "V–V", "distance_Å": 4.83, "neighbours": 2, "spins": "parallel", "J_meV": 2.8}, {"pair": "V–V", "distance_Å": 4.83, "neighbours": 4, "spins": "parallel", "J_meV": -0.5}, {"pair": "V–Mn", "distance_Å": 2.67, "neighbours": 2, "spins": "opposed", "J_meV": -22.6}, {"pair": "V–Mn", "distance_Å": 4.41, "neighbours": 2, "spins": "opposed", "J_meV": -7.3}]}, "ground_state": {"method": "r²SCAN", "program": "dft", "energy_above_hull_meV_per_atom": null, "magnetic_order": "ferrimagnetic"}, "notes_on_the_results": {"notes": ["In this calculation it is a metal.", "All of one atom's couplings add up to: V +30.8, Mn +405 meV. In such a sum each counts as positive where it favours this order. The model fades them out between 12 and 24 Å, and each sum is of the faded ones, though the chief couplings are given whole. In the model, parallel spins lie 109 meV per spin above this order, with the structure held.", "In the model this order is stable against every small turn, so no spiral, canting or other order lies lower.", "Pairs with the small moments of V carry 96% of the couplings. Such moments change their size as they turn, which the model leaves out, so the temperatures are rough. Couplings that oppose this order cancel 42% of those that favour it. The Monte Carlo's figure is sensitive to errors in that share. In a ferrimagnet the Curie–Weiss temperature describes only the susceptibility far above the transition, and says little about the transition itself.", "The magnons are from linear spin-wave theory without anisotropy, and the long waves' energy doesn't go as the square of their wavevector, so no stiffness is given for them. The higher magnons would be broadened by the electrons' spin flips.", "The response is on a k-mesh of 864 points, with a smearing of 0.1 eV.", "A metal's distant couplings converge slowly. In our test on 142 metals of up to 16 atoms, by the force theorem, a k-mesh 1.5 times as fine, with the couplings faded out by 36 Å, changed the mean-field temperature by a median 1%. It changed those stiffnesses and magnon speeds that we would give as values by a median 3%, and one in ten by over 14%, and it reversed the order's stability against small turns in 9 of the metals.", "The remaining notes are on the crystal's structure and ground state.", "The energy above the hull isn't given, since it didn't pass our checks."]}, "run_times": {"this_property": ["r²SCAN single point (8 atoms, 128 k-points, spin-polarised, light settings): 8 s on 4 vCPUs (AMD EPYC).", "r²SCAN single point with exchange couplings (8 atoms, 864 k-points, spin-polarised): 13 min on 8 vCPUs (Intel Xeon).", "UppASD, classical Heisenberg Monte Carlo temperature scan with the model's ground state and spin waves (7 spins and 12,440 couplings per cell, supercells of some thousands of spins): 13 min on 4 vCPUs (AMD EPYC).", "Together these used 2.7 vCPU-hours."]}}